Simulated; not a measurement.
{"property": "how strain changes a point defect's energies", "host": "diamond", "formula": "C", "defect": "O on a site of C", "symbol": "O_C", "method": "Plane-wave PAW DFT, in a supercell of 256 sites with one k-point away from Γ, Gaussian smearing of 0.01 eV and no symmetry, at 0 K and without vibrations, dispersion or spin–orbit coupling. Each charge starts from its own lowest site, structure and spin, which a search of many sites, rebonded shapes and random moves had found in r²SCAN and HSE06, without strain and with an older build. Other low shapes or spins were tried again here, and any that came lower was taken. HSE06 relaxed the atoms to 0.005 eV/Å without strain, and to 0.01 at each strain of the series. DD-r²SCAN and r²SCAN each moved the atoms again, without strain. Each method has its own lattice and elastic constants, and its cutoff's middle is 510 eV in HSE06, 570 eV in DD-r²SCAN and 570 eV in r²SCAN. DD-r²SCAN is a dielectric-dependent global hybrid on r²SCAN, whose 17.3% of exact exchange is the inverse of r²SCAN's optical permittivity. G₀W₀ gives only the slope of the host's gap, on r²SCAN's orbitals and lattice and among 6×6×6 k-points. Each relaxed cell was searched for lower electronic states, with an open shell's net spin held. A strained one starts from the unstrained structure and magnetic order, so another form may come lower under strain. Dipoles come from the stress less the perfect supercell's, averaged over the defect's own symmetry. Charged formation energies have Kumagai and Oba's correction, with r²SCAN's static permittivity and its slope in the strain. Their dipoles take the band edge's own slope, in place of the program's estimated offset.", "known_error": "Against measurements, and as a share of their mean size, HSE06 missed the volumes of 12 dopants in Si, Ge, GaAs and diamond by 20% on average, the pressure shifts of 16 levels in Si, Ge, GaAs and InP by 19%, and the traceless dipoles of 6 defects in Si and diamond by 26%, with every clear sign right. Most of those levels' shifts are largely the band's own. No other host was checked, and so no oxide or nitride.", "definitions": "Strain and stress are positive in tension. The conventional cell's a lies along x and its b in the plane of x and y, and tensors are listed as xx, yy, zz, yz, xz and xy. The elastic dipole is minus the formation energy's slope in the strain, with the atoms' chemical potentials fixed. The relaxation volume is that energy's slope in the pressure, where 1 Å³ is 6.24 meV/GPa. It's the crystal's change of volume at a fixed number of sites. An atom's listed neighbours are only its nearest, and may leave out bonds that are over about a tenth longer. A charged defect's values depend on where its electrons go, and have the Fermi level tied to the valence band's top unless they name the conduction band. Where a strain splits either edge, dipoles and slopes take its mean, while the series takes the highest valence state and the lowest conduction one. Under biaxial strain the crystal is a film on the named plane with a free face, and under uniaxial stress a bar along the named direction with free sides, both by linear elasticity. Slopes are for the printed orientation under each equivalent plane or direction. The series takes at each sign the one that lowers the energy most, as if the defect could turn. Each charge is oriented and turned by itself, so the difference of two charges' printed slopes needn't be a level's.", "notes": ["At the charge 0: Another spin lay close in the search, so the spin is uncertain.", "By the search it can also take the charge -2 and +2, at which it wasn't strained."], "host_crystal": {"space_group": "Fd-3m", "a_b_c_Å": {"HSE06": [3.546, 3.546, 3.546], "DD-r²SCAN": [3.546, 3.546, 3.546], "r²SCAN": [3.56, 3.56, 3.56]}, "volume_per_atom_Å3": {"HSE06": 5.57, "DD-r²SCAN": 5.57, "r²SCAN": 5.64}, "bulk_modulus_GPa": {"HSE06": 470, "DD-r²SCAN": 471, "r²SCAN": 451}, "elastic_constants_in_HSE06_GPa": {"C11": 1138, "C12": 137, "C44": 609}, "band_gap_eV": {"HSE06": 5.33, "DD-r²SCAN": 5.62, "r²SCAN": 4.36}, "gap_under_pressure_meV_per_GPa": {"HSE06": 5.3, "DD-r²SCAN": 5.5, "r²SCAN": 5.2, "G₀W₀": 6.2}, "dipole_to_add_per_unit_charge_for_the_conduction_band_in_HSE06_eV": [2.5, 2.5, 2.5, 0.0, 0.0, 0.0]}, "states": [{"charge": 1, "net_spin_μB": 1, "structure_in_HSE06": {"point_group_within_0.04_Å": "3m", "in_words": "One O has 3 C at 1.52 Å, and lies 0.27 Å from a site of C, which in the perfect crystal has 4 neighbours at a mean 1.53 Å. The largest moments, in μB, are 0.52 on C.", "nearest_atoms_Å": ["O 0.00 0.00 0.00", "C 1.03 -0.79 -0.79", "C -0.79 1.03 -0.79", "C -0.79 -0.79 1.03", "C 1.21 1.21 1.21"]}, "Bader_charges_and_volumes_in_HSE06": "O -0.99 e and 7.2 Å³", "elastic_dipole_eV": {"HSE06": [7.7, 7.7, 7.7, 7.6, 7.6, 7.6], "DD-r²SCAN": [7.8, 7.8, 7.8, 7.6, 7.6, 7.6], "r²SCAN": [8.0, 8.0, 8.0, 7.2, 7.2, 7.2]}, "relaxation_volume_Å3": {"HSE06": 2.6, "DD-r²SCAN": 2.7, "r²SCAN": 2.9}, "relaxation_volume_with_the_Fermi_level_at_the_conduction_band_Å3": {"HSE06": 3.5, "DD-r²SCAN": 3.5, "r²SCAN": 3.7}, "slopes_of_the_formation_energy": {"meV_per_%_of_biaxial_strain": {"(0 0 1), (0 1 0), (1 0 0)": {"HSE06": -135, "DD-r²SCAN": -139, "r²SCAN": -143}}, "meV_per_%_of_strain_under_uniaxial_stress": {"[1 1 0], [0 1 1], [1 0 1]": {"HSE06": -143, "DD-r²SCAN": -146, "r²SCAN": -143}, "[1 -1 0], [1 0 -1], [0 1 -1]": {"HSE06": 10, "DD-r²SCAN": 8, "r²SCAN": 2}}}}, {"charge": 0, "net_spin_μB": 0, "structure_in_HSE06": {"point_group_within_0.04_Å": "mm2", "in_words": "One O has 2 C at 1.41 Å, and lies 0.34 Å from a site of C, which in the perfect crystal has 4 neighbours at a mean 1.53 Å. The largest moments, in μB, are 0.50 on C and -0.50 on C.", "nearest_atoms_Å": ["O 0.00 0.00 0.00", "C 0.88 -0.66 -0.88", "C -0.88 -0.66 0.88", "C -1.04 1.39 -1.04", "C 1.04 1.39 1.04"]}, "Bader_charges_and_volumes_in_HSE06": "O -1.11 e and 7.4 Å³", "elastic_dipole_eV": {"HSE06": [7.6, 21.6, 7.6, 0.0, 10.5, 0.0], "DD-r²SCAN": [7.6, 22.1, 7.6, 0.0, 10.6, 0.0], "r²SCAN": [7.4, 21.3, 7.4, 0.0, 10.3, 0.0]}, "relaxation_volume_Å3": {"HSE06": 4.2, "DD-r²SCAN": 4.2, "r²SCAN": 4.3}, "slopes_of_the_formation_energy": {"meV_per_%_of_biaxial_strain": {"(0 0 1), (1 0 0)": {"HSE06": -274, "DD-r²SCAN": -279, "r²SCAN": -271}, "(0 1 0)": {"HSE06": -99, "DD-r²SCAN": -103, "r²SCAN": -102}}, "meV_per_%_of_strain_under_uniaxial_stress": {"[1 1 0], [1 -1 0], [0 1 1], [0 1 -1]": {"HSE06": -135, "DD-r²SCAN": -138, "r²SCAN": -134}, "[1 0 -1]": {"HSE06": 57, "DD-r²SCAN": 57, "r²SCAN": 54}, "[1 0 1]": {"HSE06": -155, "DD-r²SCAN": -158, "r²SCAN": -155}}}}, {"charge": -1, "net_spin_μB": 1, "structure_in_HSE06": {"point_group_within_0.04_Å": "m", "in_words": "One O has 2 C at 1.38 Å, and lies 0.43 Å from a site of C, which in the perfect crystal has 4 neighbours at a mean 1.53 Å. The largest moments, in μB, are 0.43 on C and 0.10 on O.", "nearest_atoms_Å": ["O 0.00 0.00 0.00", "C -0.60 -0.82 0.93", "C -0.60 0.93 -0.82", "C 1.48 -0.98 -0.98"]}, "Bader_charges_and_volumes_in_HSE06": "O -1.17 e and 7.3 Å³", "elastic_dipole_eV": {"HSE06": [27.2, 7.3, 7.3, 10.9, 2.2, 2.2], "DD-r²SCAN": [27.1, 7.6, 7.6, 11.5, 2.9, 2.9], "r²SCAN": [27.2, 7.1, 7.1, 10.7, 0.9, 0.9]}, "relaxation_volume_Å3": {"HSE06": 4.7, "DD-r²SCAN": 4.8, "r²SCAN": 4.9}, "relaxation_volume_with_the_Fermi_level_at_the_conduction_band_Å3": {"HSE06": 3.9, "DD-r²SCAN": 3.9, "r²SCAN": 4.1}, "slopes_of_the_formation_energy": {"meV_per_%_of_biaxial_strain": {"(0 0 1), (0 1 0)": {"HSE06": -328, "DD-r²SCAN": -330, "r²SCAN": -327}, "(1 0 0)": {"HSE06": -80, "DD-r²SCAN": -91, "r²SCAN": -83}}, "meV_per_%_of_strain_under_uniaxial_stress": {"[1 1 0], [1 0 1]": {"HSE06": -184, "DD-r²SCAN": -193, "r²SCAN": -170}, "[1 -1 0], [1 0 -1]": {"HSE06": -141, "DD-r²SCAN": -133, "r²SCAN": -153}, "[0 1 1]": {"HSE06": -150, "DD-r²SCAN": -161, "r²SCAN": -149}, "[0 1 -1]": {"HSE06": 70, "DD-r²SCAN": 71, "r²SCAN": 67}}}}], "levels": [{"transition": "(+1/0)", "above_the_valence_band_eV": {"HSE06": 2.12, "DD-r²SCAN": 2.1, "r²SCAN": 1.47}, "growth_of_its_distance_from_the_valence_band_meV_per_GPa": {"HSE06": 10, "DD-r²SCAN": 10, "r²SCAN": 9}, "growth_of_its_distance_from_the_conduction_band_meV_per_GPa": {"HSE06": -4, "DD-r²SCAN": -4, "r²SCAN": -4}}, {"transition": "(0/-1)", "above_the_valence_band_eV": {"HSE06": 4.12, "DD-r²SCAN": 4.36, "r²SCAN": 3.55}, "growth_of_its_distance_from_the_valence_band_meV_per_GPa": {"HSE06": 4, "DD-r²SCAN": 4, "r²SCAN": 4}, "growth_of_its_distance_from_the_conduction_band_meV_per_GPa": {"HSE06": 2, "DD-r²SCAN": 2, "r²SCAN": 1}}], "agreement_of_the_methods": "Each of the defect's volumes and slopes has 3 methods. Of the 21 that aren't close to zero, they agree on every sign, and their range is a median 5% of the largest size. They agree on the order of the charges' volumes.", "series_in_HSE06": {"hydrostatic_pressure": {"volume_change_%": [-1.5, 0.0, 1.5], "pressure_GPa": [7.27, 0.0, -6.85], "band_gap_eV": [5.366, 5.328, 5.291], "charge_+1": {"change_in_formation_energy_meV": [116, 0, -116], "the_same_at_the_conduction_band_meV": [154, 0, -153], "mean_distance_from_O_to_its_3_nearest_C_Å": [1.514, 1.523, 1.532]}, "charge_0": {"change_in_formation_energy_meV": [184, 0, -183], "mean_distance_from_O_to_its_2_nearest_C_Å": [1.404, 1.409, 1.413]}, "charge_-1": {"change_in_formation_energy_meV": [209, 0, -208], "mean_distance_from_O_to_its_2_nearest_C_Å": [1.373, 1.378, 1.383]}, "(+1/0)_above_the_valence_band_eV": [2.186, 2.118, 2.05], "(0/-1)_above_the_valence_band_eV": [4.145, 4.12, 4.095]}, "biaxial_strain_on_(0 0 1)_unless_another_is_named": {"strain_%": [-2.0, -1.0, 0.0, 1.0, 2.0], "stress_GPa": [-26.73, -12.88, 0.0, 11.97, 23.08], "volume_change_per_unit_strain": 1.76, "band_gap_eV": [5.069, 5.2, 5.328, 4.952, 4.591], "rise_of_the_valence_top_beyond_its_mean_slope_meV": [146, 69, 0, 130, 254], "what_spin–orbit_coupling_would_add_to_that_rise_meV": [0, 0, 0, -5, -5], "charge_+1": {"change_in_formation_energy_meV": [389, 198, 0, -13, -44], "the_same_at_the_conduction_band_meV": [130, 70, 0, -389, -781], "mean_distance_from_O_to_its_3_nearest_C_Å": [1.503, 1.513, 1.523, 1.534, 1.545]}, "charge_0": {"plane": ["(0 1 0)", "(0 1 0)", null, "(0 0 1)", "(0 0 1)"], "change_in_formation_energy_meV": [166, 91, 0, -280, -573], "mean_distance_from_O_to_its_2_nearest_C_Å": [1.388, 1.398, 1.409, 1.412, 1.415]}, "charge_-1": {"plane": ["(1 0 0)", "(1 0 0)", null, "(0 0 1)", "(0 0 1)"], "change_in_formation_energy_meV": [-41, -3, 0, -466, -943], "mean_distance_from_O_to_its_2_nearest_C_Å": [1.355, 1.366, 1.378, 1.381, 1.383]}, "(+1/0)_above_the_valence_band_eV": [1.894, 2.011, 2.118, 1.85, 1.588], "(0/-1)_above_the_valence_band_eV": [3.913, 4.026, 4.12, 3.935, 3.75]}, "uniaxial_stress_along_[1 1 0]_unless_another_is_named": {"strain_%": [-1.0, 0.0, 1.0], "stress_GPa": [-12.67, 0.0, 11.93], "volume_change_per_unit_strain": 0.87, "band_gap_eV": [5.247, 5.328, 5.13], "rise_of_the_valence_top_beyond_its_mean_slope_meV": [52, 0, 63], "what_spin–orbit_coupling_would_add_to_that_rise_meV": [-4, 0, -4], "charge_+1": {"direction": ["[1 -1 0]", null, "[1 1 0]"], "change_in_formation_energy_meV": [40, 0, -86], "the_same_at_the_conduction_band_meV": [-41, 0, -284], "mean_distance_from_O_to_its_3_nearest_C_Å": [1.515, 1.523, 1.526]}, "charge_0": {"direction": ["[1 0 -1]", null, "[1 0 1]"], "change_in_formation_energy_meV": [-58, 0, -162], "mean_distance_from_O_to_its_2_nearest_C_Å": [1.4, 1.409, 1.41]}, "charge_-1": {"direction": ["[0 1 -1]", null, "[1 1 0]"], "change_in_formation_energy_meV": [-125, 0, -255], "mean_distance_from_O_to_its_2_nearest_C_Å": [1.371, 1.378, 1.38]}, "(+1/0)_above_the_valence_band_eV": [2.02, 2.118, 2.041], "(0/-1)_above_the_valence_band_eV": [4.054, 4.12, 4.027]}}, "run_times": ["HSE06 relaxation and search for lower states of the perfect supercell, in the DFT code (256 atoms): 982 s on 8 vCPUs (AMD EPYC).", "HSE06 relaxation and search for lower states, in the DFT code, 3 runs (256 atoms): 22 to 34 s each on one H200.", "HSE06 relaxations and searches for lower states under strain of the perfect supercell, in the DFT code, 6 runs (256 atoms): 34 to 77 s each on one H200.", "HSE06 relaxations and searches for lower states under strain, in the DFT code (256 atoms): 166 s on one H100.", "r²SCAN relaxation and search for lower states of the perfect supercell, in the DFT code (256 atoms): 198 s on 8 vCPUs (AMD EPYC).", "r²SCAN relaxation, in the DFT code, 2 runs (256 atoms): 101 to 105 s each on 8 vCPUs (AMD EPYC).", "HSE06 relaxation, in the DFT code, 2 runs (256 atoms): 15 to 16 s each on one H200.", "HSE06 relaxations and searches for lower states under strain of the perfect supercell, in the DFT code, 3 runs (256 atoms): 44 to 68 s each on one H100.", "HSE06 relaxations and searches for lower states under strain, in the DFT code, 2 runs (256 atoms): 164 to 197 s each on one H200.", "DD-r²SCAN relaxation and search for lower states of the perfect supercell, in the DFT code (256 atoms): 31 s on one H200.", "DD-r²SCAN relaxation and search for lower states, in the DFT code, 3 runs (256 atoms): 35 to 49 s each on one H200.", "r²SCAN relaxation and search for lower states, in the DFT code, 3 runs (256 atoms): 221 to 317 s each on 8 vCPUs (AMD EPYC)."]}